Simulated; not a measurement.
{"reaction": "IrCl(CO)3 + SiH2Cl2 → IrH(SiHCl2)Cl(CO)3", "what": "Oxidative addition in the gas: the metal inserts into the Si–H bond of SiH2Cl2.", "about": "One reaction of two uncharged molecules in the gas. The first is a precursor for atomic layer or chemical vapour deposition, a fragment of one or the product of its earlier exchanges, and the other a co-reactant, etchant, by-product or radical that it may meet. Such reactions run where doses overlap, and are only analogues of those on a surface. The reaction was listed by rule, so the same pair may react faster in another way, and its molecules may never have been made. Each is taken as a monomer, though some, such as BH3 and many of Al's, dimerise. Formulas show which atoms are joined, and no multiple bonds.", "method": {"program": "PySCF 2.15.1, in Gaussian basis sets with density fitting. Elements beyond Kr have scalar-relativistic core potentials, and lighter ones no relativity.", "search": "The learned potential OrbMol-v2 searched each molecule's shapes, conformers and spins. It sought the path from random guesses with the bonds half made, and by drawing the free molecules together, and followed each saddle down on both sides. Isomers of one complex are taken to interconvert freely.", "structures": "The lowest few forms of each molecule and the lowest path's saddles were relaxed in ωB97X-D3(BJ), in def2-TZVP with def2-SVP on C and H. So were that path's intermediates, and the reactants' complex and the deepest one where the potential binds them by over 34 kJ/mol, in one whole spin. That functional also gave the harmonic vibrations (by finite differences), the dipoles, the Mayer bond orders and the Hirshfeld charges, whose free atoms are spherical, spin-restricted Hartree–Fock ones.", "energies": "Single points on those structures in def2-TZVPD, with no counterpoise correction. ωB97M-V is the main method, and each molecule has the spin that is lowest in it. Open shells are unrestricted, and so is a singlet saddle, pair's complex or molecule with a partly filled d shell, where ωB97X-D3(BJ) finds that lower. Those states were tested for stability only in that functional, from which the others start. The d⁰ molecules of Cr, Ru and Os were tested too, unless a doubt says otherwise, but are taken as open shells only where all four functionals prefer that by 8 kJ/mol or more, since exact exchange favours it. Other singlet molecules are restricted and untested. r²SCAN has no exact exchange, and usually puts barriers too low. Spin–orbit coupling is left out, but for the levels of free O, OH and halogen atoms, which are from separate first-order PBE0 runs in our DFT code.", "CCSD(T)": "On restricted Hartree–Fock orbitals with a frozen core, in def2-TZVPP, plus MP2's change on going to def2-QZVPP. It isn't extrapolated to a complete basis. Transition metals' outer s and p shells, and the d shells of Ga to Br and In to I, are correlated in these valence bases with no counterpoise correction, which overbinds their saddles and complexes (by up to 26 kJ/mol, or 39%, in a few tests in MP2).", "thermal_terms": "Ideal gases at 1 bar, of rigid rotors with unscaled harmonic vibrations, each in one conformer. The entropy of modes under about 100 cm⁻¹ is damped by Grimme's formula. All the methods share these terms.", "rates": "Transition-state theory from the free reactants over each saddle, with Eckart's tunnelling. That is in series with their meeting, as hard spheres 5 Å across, and with the products' parting, by detailed balance with such a meeting (or for a single product, with its falling apart at kT/h). They're forward rates, in the limit of high pressure, with any complex in a steady state. An error of 10 kJ/mol changes one eightfold at 300 °C. The shared entropies' error can be tenfold too, and isn't in the spread."}, "known_errors": ["Against measurements on small molecules, ωB97M-V missed three of our five marks. Its reaction enthalpies are off by 7 kJ/mol on average (8%) in 27 cases with no transition metal, which passed, and by 20 (24%) in 14 with one, which missed. Its 16 rates of abstraction are off threefold on average, which passed. Its 12 other rates are off twentyfold, and their changes between like cases by 106%, which missed. The worst are its only two of transition metals: Ti(NMe2)4 with NH3 is ten million times too slow, for no known reason, and Fe(CO)4 with H2, which changes spin, 20,000 times too fast. Its 20 activation energies are off by 7 kJ/mol (42%), which missed. In that order CCSD(T), which lacks that Ti case, is off by 6%, 16%, elevenfold, eightfold and 21%. Four more cases have no calculated rate. Nearly all the rates are of silanes and germanes, and none is of Mo, W, Ru, Rh or Ir, nor of an exchange between centres, a silylation, an addition to an oxo or a transfer of O.", "In 47 random cases with a rate, most of them small, a separate search from other random starts gave one over ten times higher in 1 (2%), by 300,000 times, and over ten times lower in 2.", "DFT refines only the potential's lowest saddle for a stage, unless that fails. "], "molecules": {"IrCl(CO)3": {"spin": "singlet", "charges_e": ["Ir -0.00"], "dipole_D": 2.78, "symmetry_number": 2}, "SiH2Cl2": {"spin": "singlet", "reacting_bonds": ["Si–H 1.47 Å, order 0.94"], "charges_e": ["Si +0.35"], "dipole_D": 1.23, "symmetry_number": 2}, "IrH(SiHCl2)Cl(CO)3": {"spin": "singlet", "reacting_bonds": ["Ir–Si 2.34 Å, order 0.80", "Ir–H 1.61 Å, order 0.77"], "charges_e": ["Ir +0.04"], "dipole_D": 1.58, "symmetry_number": 1}}, "the_parted_bond_in_the_product": "Si–H 2.78 Å, order 0.04", "reaction_enthalpy_at_298_K_kJ_mol": {"ωB97M-V": -82.1, "PW6B95-D3(BJ)": -59.1, "PBE0-D3(BJ)": -74.3, "r²SCAN-D4": -67.4, "CCSD(T)": -72.8, "range": "23.0 kJ/mol, 32% of their mean size", "signs": "agree"}, "of_which_zero_point_kJ_mol": 4.4, "reaction_entropy_at_298_K_J_mol_K": -173.9, "ωB97M-V_reaction_free_energy_at_1_bar_kJ_mol": {"100 °C": -16.3, "200 °C": 2.3, "300 °C": 20.7, "400 °C": 39.1}, "paths": [{"whole_spin": "singlet", "tries": 192, "path": "The lowest found. A lower one may exist.", "stages": [{"saddle_between": "the reactants' complex and the product, by descents in DFT", "imaginary_mode_cm-1": "71i", "enthalpy_over_the_free_reactants_at_298_K_kJ_mol": {"ωB97M-V": 15.0, "PW6B95-D3(BJ)": 20.1, "PBE0-D3(BJ)": 8.2, "r²SCAN-D4": 9.6, "CCSD(T)": 17.4, "range": "11.9 kJ/mol, 85% of their mean size", "signs": "agree"}, "of_which_zero_point_kJ_mol": 1.6, "entropy_at_298_K_J_mol_K": -173.3, "parting": ["Si–H 1.54 Å, order 0.81"], "forming": ["Ir–Si 2.85 Å, order 0.14", "Ir–H 1.88 Å, order 0.14"], "charge_on_the_first_reactants_atoms_e": 0.0, "structure_Å": "Ir 0.00 0.00 0.00; C -0.62 -1.57 0.84; O -0.99 -2.52 1.34; C 1.77 -0.19 0.74; O 2.81 -0.24 1.20; C -1.69 0.95 0.25; O -2.62 1.56 0.44; Cl 0.79 1.99 -1.01; Cl 0.48 -1.13 -4.36; Si 1.03 -1.13 -2.40; H -0.28 -0.64 -1.75; H 2.28 -0.37 -2.28; Cl 1.33 -3.06 -1.79"}]}], "rates": {"°C": [100, 200, 300, 400], "log10_rate_constant_cm3_per_molecule_and_s": {"ωB97M-V": [-17.7, -17.2, -16.8, -16.6], "PW6B95-D3(BJ)": [-18.4, -17.7, -17.3, -16.9], "PBE0-D3(BJ)": [-16.7, -16.4, -16.2, -16.0], "r²SCAN-D4": [-16.9, -16.6, -16.3, -16.1], "CCSD(T)": [-18.0, -17.4, -17.0, -16.7], "range": [1.7, 1.3, 1.1, 0.9]}, "ωB97M-V_log10_chance_per_collision": [-8.1, -7.6, -7.3, -7.1], "ωB97M-V_limited_at_300_°C_by": "a saddle", "ωB97M-V_tunnelling_factor_at_the_highest_saddle": [1.0, 1.0, 1.0, 1.0]}, "doubts": ["A single product has to lose its energy in collisions, so at a reactor's low pressure the rate can be far lower, or the product may fall apart in another way."], "run_times": ["search over shapes, conformers and spins, with the learned potential OrbMol-v2, 3 runs (5 to 13 atoms): 13 to 78 s each on 4 vCPUs (AMD EPYC, Intel Xeon).", "ωB97X-D3(BJ) relaxations and vibrations, and single points in four functionals, in PySCF, 2 runs (8 to 13 atoms): 2,950 to 3,676 s each on 16 vCPUs (AMD EPYC, Intel Xeon).", "ωB97X-D3(BJ) relaxations and vibrations, and single points in four functionals, in PySCF (5 atoms): 66 s on 4 vCPUs (AMD EPYC).", "search for a reaction's path, with the learned potential OrbMol-v2, 2 runs (13 atoms): 335 to 383 s each on 16 vCPUs (AMD EPYC, Intel Xeon).", "ωB97X-D3(BJ) saddle search and vibrations, and single points in four functionals, in PySCF (13 atoms): 3,619 s on 16 vCPUs (AMD EPYC).", "CCSD(T) in a triple-zeta basis, and MP2 in that and a quadruple-zeta one, in PySCF, 2 runs (13 atoms): 7,012 to 14,488 s each on 32 vCPUs (AMD EPYC, Intel Xeon).", "CCSD(T) in a triple-zeta basis, and MP2 in that and a quadruple-zeta one, in PySCF (8 atoms): 1,254 s on 16 vCPUs (AMD EPYC).", "CCSD(T) in a triple-zeta basis, and MP2 in that and a quadruple-zeta one, in PySCF (5 atoms): 63 s on 4 vCPUs (AMD EPYC)."]}